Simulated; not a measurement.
{"material": "amorphous Si₅₁La₄₉ oxide", "family": "silicate, aluminate and oxynitride glasses", "design": {"Al": 0, "Mg": 0, "Sr": 0, "La": 49, "Y": 0, "Sc": 0, "Ta": 0, "Ti": 0, "nitrogen": 0}, "nominal_atomic_percent": {"Si": 18.51, "La": 17.79, "O": 63.7}, "method": "One small cell of this glass, which a learned potential quenched from the melt. r²SCAN in the DFT code relaxed the atoms without spin, in a cell whose volume the potential had set, and HSE06 was run on the result. A gap lies between a cell's highest filled and lowest empty levels at Γ, so tail and defect states count. The formation energy is from the elements' crystals and O₂ and N₂ molecules, with no correction. The quench is many orders of magnitude faster than any real melt's, and the glass has no hydrogen or pores, so a deposited film may be denser or lighter. This composition may crystallise or unmix when it is really melted.", "check_against_measurements": "None of these values has been checked against measurements.", "atoms_in_the_cell": {"La": 14, "O": 51, "Si": 15}, "shows_crystalline_order": false, "formation_energy_ev_per_atom": -3.36, "r2scan_gap_ev": 4.548, "hse06_gap_ev": 5.799, "relaxation": {"converged": true, "steps": 7, "energy_change_ev": -0.127, "largest_force_left_ev_per_angstrom": 0.015}, "structure_from_the_learned_potential": {"cubic_cell_side_angstrom": 10.583, "positions_angstrom": {"La": [[7.033, 9.1, 4.783], [2.641, 5.665, 1.252], [1.619, 1.005, 10.384], [10.387, 5.122, 5.334], [2.628, 4.425, 8.16], [4.384, 5.894, 5.072], [9.73, 1.61, 3.678], [7.892, 2.56, 10.459], [0.509, 8.518, 3.42], [5.244, 1.853, 2.579], [4.057, 8.516, 8.913], [9.993, 9.941, 6.858], [9.498, 5.987, 9.301], [6.996, 3.322, 6.681]], "O": [[4.944, 8.598, 1.401], [9.249, 9.875, 4.498], [0.919, 3.293, 4.272], [6.468, 6.85, 8.327], [3.498, 2.464, 9.034], [7.344, 7.996, 2.48], [1.727, 9.28, 9.271], [8.814, 6.674, 0.808], [4.33, 5.913, 9.656], [5.947, 1.484, 8.416], [0.315, 1.234, 8.445], [3.173, 1.895, 4.228], [4.873, 7.979, 3.976], [7.022, 0.733, 6.153], [0.6, 6.564, 7.286], [9.609, 4.102, 0.008], [5.132, 4.731, 7.425], [1.242, 8.878, 5.982], [8.894, 0.454, 0.251], [2.928, 1.422, 1.746], [6.787, 4.491, 9.454], [6.499, 10.404, 2.506], [5.966, 3.729, 4.303], [2.924, 4.059, 5.806], [9.686, 8.753, 9.573], [8.263, 8.213, 6.789], [1.108, 0.279, 3.523], [7.908, 10.334, 8.484], [1.019, 6.942, 10.309], [7.542, 2.729, 2.436], [0.689, 9.322, 1.099], [3.659, 10.126, 3.282], [7.366, 5.387, 2.711], [3.188, 7.152, 7.01], [7.107, 9.118, 0.057], [8.534, 3.753, 4.62], [1.672, 6.616, 4.892], [5.518, 9.547, 7.428], [2.707, 7.725, 2.443], [0.635, 4.95, 2.007], [9.418, 6.827, 3.533], [0.114, 2.276, 1.487], [5.503, 2.099, 0.301], [4.092, 0.086, 9.824], [0.406, 3.792, 7.432], [1.626, 3.844, 10.483], [8.353, 5.513, 7.038], [3.304, 4.378, 3.247], [8.682, 2.719, 8.148], [9.952, 1.655, 6.11], [6.489, 6.773, 5.625]], "Si": [[6.555, 0.163, 7.591], [1.691, 7.361, 6.37], [10.175, 2.391, 7.557], [6.516, 9.08, 1.575], [5.674, 5.447, 8.816], [2.521, 3.44, 4.352], [0.682, 8.533, 10.279], [7.37, 3.973, 3.496], [8.343, 6.655, 2.319], [7.407, 6.847, 6.932], [0.327, 3.787, 0.944], [8.438, 9.8, 9.958], [4.709, 1.548, 9.561], [4.007, 8.593, 2.788], [2.568, 0.768, 3.169]]}}, "structure_relaxed_by_dft": {"cubic_cell_side_angstrom": 10.583, "positions_angstrom": {"La": [[7.059, 9.061, 4.804], [2.628, 5.642, 1.28], [1.602, 0.992, 10.406], [10.374, 5.147, 5.345], [2.603, 4.38, 8.166], [4.374, 5.894, 5.093], [9.756, 1.623, 3.7], [7.937, 2.591, 10.495], [0.518, 8.528, 3.428], [5.26, 1.834, 2.595], [4.031, 8.501, 8.886], [10.031, 9.941, 6.883], [9.452, 6.08, 9.301], [6.995, 3.297, 6.734]], "O": [[4.956, 8.611, 1.408], [9.291, 9.876, 4.509], [0.919, 3.284, 4.254], [6.505, 6.844, 8.322], [3.537, 2.472, 9.069], [7.327, 7.988, 2.52], [1.703, 9.294, 9.223], [8.824, 6.704, 0.856], [4.342, 5.925, 9.632], [5.937, 1.448, 8.422], [0.334, 1.259, 8.441], [3.184, 1.886, 4.252], [4.855, 7.979, 3.986], [7.021, 0.683, 6.168], [0.577, 6.591, 7.258], [9.614, 4.192, 10.529], [5.124, 4.776, 7.377], [1.256, 8.893, 5.961], [8.897, 0.474, 0.21], [2.932, 1.453, 1.758], [6.766, 4.448, 9.386], [6.534, 10.39, 2.536], [5.962, 3.728, 4.324], [2.903, 4.053, 5.824], [9.689, 8.758, 9.572], [8.325, 8.151, 6.763], [1.11, 0.295, 3.501], [7.891, 10.278, 8.479], [1.016, 6.965, 10.29], [7.522, 2.742, 2.445], [0.699, 9.37, 1.063], [3.659, 10.131, 3.271], [7.376, 5.372, 2.721], [3.169, 7.149, 7.0], [7.143, 9.094, 0.095], [8.535, 3.749, 4.622], [1.657, 6.631, 4.873], [5.514, 9.506, 7.444], [2.705, 7.747, 2.407], [0.638, 4.96, 1.976], [9.395, 6.836, 3.581], [0.021, 2.324, 1.425], [5.526, 2.065, 0.321], [4.078, 0.066, 9.834], [0.384, 3.798, 7.423], [1.628, 3.843, 10.458], [8.344, 5.476, 7.024], [3.301, 4.367, 3.272], [8.682, 2.686, 8.162], [9.926, 1.652, 6.109], [6.495, 6.777, 5.609]], "Si": [[6.544, 0.128, 7.607], [1.682, 7.373, 6.348], [10.173, 2.391, 7.549], [6.526, 9.075, 1.593], [5.67, 5.454, 8.787], [2.519, 3.425, 4.375], [0.696, 8.552, 10.264], [7.361, 3.968, 3.521], [8.336, 6.658, 2.356], [7.425, 6.818, 6.913], [0.313, 3.82, 0.883], [8.439, 9.802, 9.962], [4.722, 1.521, 9.588], [4.01, 8.597, 2.784], [2.575, 0.78, 3.176]]}}, "run_times": ["a learned potential's quench at 7 K/ps in LAMMPS, 4 melts to a run, 4 runs (397 to 402 atoms): 3,229 to 3,455 s each on 4 vCPUs (AMD EPYC).", "a learned potential's quench of 6 small cells in LAMMPS (80 atoms): 234 s on 4 vCPUs (AMD EPYC).", "r²SCAN relaxation, 6 runs (77 to 80 atoms): 38 to 148 s each on 16 vCPUs (AMD EPYC, Intel Xeon).", "r²SCAN single point, 6 runs (77 to 80 atoms): 7 to 13 s each on 16 vCPUs (AMD EPYC, Intel Xeon).", "HSE06 single point, 6 runs (77 to 80 atoms): 14 to 36 s each on 16 vCPUs (Intel Xeon)."]}